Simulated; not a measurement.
{"material": "amorphous Ge₃₇Se₄₄.₁Te₁₈.₉", "family": "chalcogenide glasses", "design": {"Ge": 37, "As": 0, "Sb": 0, "Si": 0, "Ga": 0, "chalcogens": {"Se": 70, "Te": 30}}, "nominal_atomic_percent": {"Ge": 37, "Se": 44.1, "Te": 18.9}, "method": "One small cell of this glass, which a learned potential quenched from the melt. r²SCAN-D3 in the DFT code relaxed the atoms without spin, in a cell whose volume the potential had set, and HSE06 was run on the result. A gap lies between a cell's highest filled and lowest empty levels at Γ. The gap without tail states leaves about four orbitals per hundred atoms out of each band. The formation energy is from the elements' crystals, with no correction. The quench is many orders of magnitude faster than any real melt's, and the glass has no hydrogen or pores, so a deposited film may be denser or lighter. This composition may crystallise or unmix when it is really melted. In tests r²SCAN-D3 lowered the potential's resting cells by 20 to 75 meV/atom, so the potential's structures are approximate.", "check_against_measurements": "None of these values has been checked against measurements.", "atoms_in_the_cell": {"Ge": 29, "Se": 35, "Te": 15}, "shows_crystalline_order": false, "formation_energy_ev_per_atom": -0.119, "r2scan_gap_ev": 0.715, "r2scan_gap_without_tail_states_ev": 1.326, "hse06_gap_ev": 1.069, "hse06_gap_without_tail_states_ev": 1.776, "relaxation": {"converged": true, "steps": 13, "energy_change_ev": -2.472, "largest_force_left_ev_per_angstrom": 0.044}, "structure_from_the_learned_potential": {"cubic_cell_side_angstrom": 13.529, "positions_angstrom": {"Ge": [[6.115, 1.938, 12.35], [0.723, 2.265, 9.113], [6.877, 3.858, 4.253], [6.667, 7.382, 3.979], [11.03, 0.227, 10.002], [5.714, 11.271, 4.274], [2.338, 10.312, 9.808], [11.354, 13.227, 4.152], [8.676, 8.247, 10.139], [9.697, 10.186, 11.206], [8.771, 7.54, 7.73], [8.668, 11.03, 5.298], [11.736, 9.533, 8.429], [9.638, 2.401, 2.503], [0.9, 5.478, 4.483], [2.307, 11.374, 13.423], [1.25, 11.369, 3.353], [1.002, 7.797, 8.173], [6.57, 9.742, 12.926], [4.22, 2.992, 9.746], [9.647, 1.616, 12.334], [11.405, 7.433, 12.593], [13.116, 5.832, 1.198], [6.82, 4.942, 7.674], [3.785, 4.773, 6.105], [4.268, 9.41, 1.498], [11.785, 3.334, 3.534], [11.582, 2.16, 7.111], [2.919, 3.023, 11.823]], "Se": [[12.92, 0.268, 8.476], [11.203, 7.247, 1.439], [1.166, 12.84, 1.395], [9.798, 2.27, 10.029], [2.277, 7.953, 10.18], [7.755, 10.983, 3.067], [6.588, 11.079, 6.483], [2.126, 9.091, 0.502], [13.4, 6.133, 12.387], [13.103, 3.931, 7.958], [12.872, 1.512, 4.847], [5.098, 5.18, 9.32], [11.494, 0.081, 12.321], [8.774, 10.503, 13.386], [9.375, 6.533, 11.64], [2.868, 1.887, 8.123], [12.085, 5.363, 4.792], [7.273, 1.924, 2.979], [1.292, 11.85, 11.318], [0.608, 2.574, 11.461], [1.398, 6.669, 2.494], [7.75, 0.375, 13.07], [5.974, 7.905, 0.817], [11.971, 9.6, 11.686], [4.113, 9.492, 3.881], [9.66, 13.159, 5.823], [6.435, 2.945, 6.431], [12.42, 11.112, 4.094], [12.308, 7.119, 8.528], [13.156, 3.47, 1.565], [10.507, 0.2, 2.007], [4.917, 11.446, 0.275], [6.113, 1.606, 9.992], [9.156, 5.163, 8.021], [2.088, 6.842, 6.141]], "Te": [[9.308, 11.938, 9.287], [8.735, 5.595, 3.986], [4.744, 11.191, 9.512], [2.398, 12.795, 5.342], [4.801, 5.34, 3.557], [0.811, 10.379, 7.567], [10.249, 8.974, 5.975], [4.569, 0.055, 3.903], [6.043, 8.822, 10.482], [3.518, 5.222, 13.038], [3.841, 1.151, 13.34], [6.19, 4.443, 13.217], [6.271, 7.428, 6.764], [2.197, 3.247, 4.545], [9.647, 3.77, 0.228]]}}, "structure_relaxed_by_dft": {"cubic_cell_side_angstrom": 13.529, "positions_angstrom": {"Ge": [[6.161, 1.905, 12.484], [0.851, 2.164, 9.145], [6.841, 4.043, 4.139], [6.727, 7.616, 3.926], [11.036, 0.148, 10.114], [5.76, 11.297, 4.226], [2.037, 10.485, 9.794], [11.231, 13.2, 4.241], [8.468, 7.852, 10.473], [9.796, 9.832, 11.203], [8.612, 7.655, 7.938], [8.632, 11.094, 5.508], [11.647, 9.474, 8.523], [9.608, 2.446, 2.439], [0.844, 5.438, 4.488], [2.396, 11.707, 13.193], [1.056, 11.071, 3.064], [0.942, 7.89, 7.934], [6.778, 9.774, 13.031], [4.297, 2.822, 9.807], [9.707, 1.66, 12.342], [11.594, 7.21, 12.42], [13.143, 5.799, 1.209], [6.557, 5.099, 7.648], [3.811, 4.944, 6.018], [4.384, 9.416, 1.41], [11.727, 3.286, 3.557], [11.626, 2.268, 7.167], [3.033, 2.973, 11.912]], "Se": [[12.867, 0.301, 8.444], [11.152, 7.103, 1.249], [0.855, 12.732, 1.331], [9.853, 2.217, 10.006], [2.271, 8.069, 9.898], [7.928, 11.063, 3.235], [6.476, 11.078, 6.535], [2.433, 9.108, 0.243], [0.134, 6.023, 12.447], [13.306, 3.858, 7.967], [12.769, 1.47, 4.855], [4.93, 5.096, 9.398], [11.574, 0.145, 12.42], [9.056, 10.234, 13.423], [10.041, 6.073, 11.062], [2.969, 1.659, 8.203], [11.983, 5.245, 4.899], [7.403, 1.943, 3.188], [0.714, 11.726, 11.258], [0.757, 2.519, 11.467], [1.202, 6.85, 2.605], [7.852, 0.365, 13.083], [6.153, 7.87, 0.851], [12.106, 9.413, 11.659], [4.237, 9.438, 3.811], [9.625, 13.217, 6.016], [6.139, 3.175, 6.296], [12.184, 11.102, 4.048], [12.329, 7.063, 8.273], [13.154, 3.436, 1.66], [10.414, 0.228, 2.08], [5.53, 11.417, 0.698], [6.234, 1.553, 10.106], [8.901, 5.232, 7.926], [1.974, 7.133, 5.885]], "Te": [[9.287, 11.833, 9.576], [8.757, 5.648, 3.902], [4.339, 11.652, 9.919], [2.253, 12.604, 5.111], [4.827, 5.632, 3.472], [0.636, 10.458, 7.469], [10.165, 8.99, 6.067], [4.408, 13.468, 3.711], [5.992, 9.445, 10.493], [3.635, 5.253, 12.92], [3.889, 1.072, 13.419], [6.417, 4.433, 13.204], [6.15, 7.584, 6.858], [2.198, 3.244, 4.687], [9.655, 3.844, 0.197]]}}, "run_times": ["a learned potential's quench at 0.5 K/ps in LAMMPS, 4 melts to a run, 4 runs (399 to 401 atoms): 4,554 to 7,206 s each on 4 vCPUs (AMD EPYC, Intel Xeon).", "a learned potential's quench of 6 small cells in LAMMPS (79 atoms): 229 s on 4 vCPUs (AMD EPYC).", "r²SCAN-D3 relaxation, 6 runs (79 to 80 atoms): 132 to 393 s each on 16 vCPUs (AMD EPYC).", "r²SCAN-D3 single point, 6 runs (79 to 80 atoms): 10 to 17 s each on 16 vCPUs (AMD EPYC, Intel Xeon).", "HSE06 single point, 6 runs (79 to 80 atoms): 30 to 57 s each on 16 vCPUs (AMD EPYC, Intel Xeon)."]}